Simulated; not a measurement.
{"film": "amorphous In–Ga–Zn oxide (In:Ga:Zn = 1:4:1)", "defect": "one F in place of an O", "series": "F atoms in place of O in amorphous In–Ga–Zn oxide (In:Ga:Zn = 1:4:1), from site to site", "method": "Plane-wave PAW DFT in our DFT code, at the one k-point (¼, ¼, ¼) and at the film's own fixed lattice. r²SCAN found the structures, with the middle of a smooth cutoff at 330 eV in the searches and then at 540 eV. HSE06, DD-PBE0 and HISS are single points at those structures, at 510 eV. DD-PBE0 has 1/ε∞ = 0.294 of exact exchange, by the film's calculated ε∞, and HISS is a double range-separated hybrid. An even number of electrons was relaxed without spin, and then tested for a lower magnetic state in r²SCAN, but not in the hybrids. \"HSE06, relaxed\" is no single point, but has each structure converged again in HSE06. At each charge DFT relaxed starting structures about the site. Where a first round of those gave a form of the wanted sort, with an even number of electrons, a learned potential proposed more. The lowest form of that sort was taken, which needn't be the lowest in the cell. Where hops were searched, it then settled, step by step, into any lower minimum that it reaches with its charge kept, either over less than 0.2 eV or, if that minimum is no hop away, by a way no higher than its lowest hop. The film wasn't annealed about it. At +1 it's the ion F⁻ at the chosen O's site, or within 2.5 Å of it. At −1, r²SCAN searched for a form that traps two further electrons on metals, of which one lies within 4.2 Å of that site or of the ion. Where there is none, or the level (+1/−1) lies over the conduction edge, it's a shallow donor as far as this search shows, and any such trap is at most metastable. Its starts had the ion at or beside its site, so that form and level are for an ion that has had no time to diffuse away. Parting into a neutral vacancy and a distant ion is often lower, and is estimated apart, where both were calculated. That adds the vacancy's formation energy to that of the added ion that is its cell's lowest in r²SCAN, with no interaction or barrier. Charge 0 wasn't searched, since all three traps of one electron that we tested gave it to the band in a larger cell. A hop moves the defect by over 1.5 Å, or changes which anions are bonded to each other. It keeps its charge all the way, and in r²SCAN has a barrier back of at least 0.15 eV. Ways on which the charge leaves for a band weren't aimed at, and don't count. A move of under 2.5 Å counts only if the ion both loses a metal and gains one. Changing places with an O was hardly searched. A hop may only cross the void that it's in, and leaving that can take several times as much, so the lowest doesn't show how mobile it is. Its hops were aimed at places between the film's atoms. Most leave its own site vacant, though an O may move in. Those by way of a second vacancy, which may be far lower, weren't searched. A hop's barrier is r²SCAN's highest saddle over the start, with no zero-point energy or correction for images. Where it has several, those within 0.1 eV of that one were tested too, and some lower ones, as where its prefactor is large. Its rate adds the waiting time over any of them that lengthens the wait by a quarter or more in some method. An untested one may still be the slowest. A rate is along that one way, and counts no time in any minimum but the start. A hop's end may fall further. A single hop may be undone, so these aren't the activation energies of diffusion. Climbing-image nudged elastic bands (NEBs) ran towards the likeliest neighbouring minima. A saddle was sought at each hump, and any that converged was relaxed down both sides, until saddles, or NEBs with no hump, joined the two ends, or a few rounds had run. The lowest hops found are given, with each sort of end in turn. Rates are from harmonic transition-state theory with quantum modes and no thermal expansion, times Skodje and Truhlar's tunnelling factor for a parabolic barrier. A prefactor is one saddle's rate divided by exp(−barrier/kT), so it includes the zero-point energy, which the barrier leaves out. Every method's rate has r²SCAN's prefactor, in which any other mode within 15 cm⁻¹ of zero counts as 15. The modes are the whole cell's, at the lower cutoff. Structures and charges are r²SCAN's. A way that was still unjoined after a few rounds of NEBs was dropped, unless those put it under every joined hop, in which case more were run. In, Ga and Zn count as bonded to O, F or N within 2.65, 2.35 and 2.5 Å, and to Cl within 0.35 more. Two anions are bonded within 2.1 Å, or 2.3 with Cl. A metal's count of O leaves out an added O₂. Its bond to O is broken or made if it passes that length by 0.15 Å on both sides.", "film's_making": "The film is modelled by 8 cubic, periodic and stoichiometric cells of 174 atoms, with no surface and no hydrogen of their own. A learned potential cooled each from a melt, at 10 K/ps from 1,900 to 700 K, at no pressure. r²SCAN relaxed the cells to zero pressure, though a cube keeps a shear stress of about 1 GPa, and aged them: it put a vacancy (neutral, and +2) or a proton at each O, or a hydride beside each metal atom, relaxed, undid that and relaxed again, and kept any form that was over 0.04 eV lower with no O–O or metal–metal bond. A wider search can still find lower ones. A sputtered or ALD film isn't made so, and its structure may differ.", "known_errors": "At 14 sites of seven such defects in two compositions, r²SCAN's search was repeated with about twice the starts and paths. Two, of F and Cl in an O's place, found lower starts and hadn't ended. Of the others' 14 lowest barriers, eight stayed within 0.05 eV, and six fell, by 3 to 23%, so a lower hop is often missed. Converged again in cells four times as large, in r²SCAN at the lower cutoff, 13 barriers moved by 0.06 eV (root mean square; 4% of their mean), and one of them by about 20%. Another, which moves 26 atoms, didn't converge there. At the same structures, 94 r²SCAN barriers, none of them O₂'s, differed in VASP by 0.05 eV (root mean square; 4% of their mean), and the oxide ion's by 9%. Against the RPA at the same structures, 131 barriers of F, Cl, N₂ and the oxide ion differed by 8% in r²SCAN, 4% in HSE06, 5% in DD-PBE0 and 14% in HISS (root mean squares, over their mean of 1.3 eV). These defects' prefactors weren't tested, and nor was the harmonic approximation.", "lab_check": "We know of no measured barrier or rate that is surely this defect's, so these values are unchecked.", "cell": {"atoms": "In12 Ga48 Zn12 O102", "side_Å": 12.8, "film's_density_g/cm³": 5.53}, "site": "cell 8, site 91 (InGaZn), an O that was chosen at random, apart from its cell's others", "charges": [{"charge": "+1", "start": {"it_is": "a fluoride ion", "its_anions": [{"atom": "F", "its_metals_(and_how_many_O_each_has)": "Ga at 1.96 Å (4 O), In at 2.20 Å (5 O), Zn at 2.24 Å (4 O)", "Bader_charge_e": -0.78}]}, "search": "18 relaxations at neighbouring places, 13 NEBs and 14 saddles, some of which may be the same", "hops": [{"hop": "F moves to another place", "its_move_Å": 4.69, "its_metals": {"kept": "none", "lost": "InGaZn", "gained": "In2"}, "from_its_site_at_the_start_and_the_end_Å": [0.2, 4.5], "an_O_ends_within_1_Å_of_where_it_was": false, "saddles_on_the_way": 1, "film's_change": {"furthest_move": "F by 4.69 Å", "move_over_0.5_Å": "1 F and 1 Ga", "bonds_broken": "1 Ga–O", "bonds_made": "3 Ga–O"}, "saddle": {"its_unstable_mode_moves_most": "F", "its_anions": [{"atom": "F", "its_metals_(and_how_many_O_each_has)": "In at 2.10 Å (4 O)", "Bader_charge_e": -0.79}], "atoms_within_3.5_Å_of_the_moving_F_xyz": "F 0.00 0.00 0.00; In -0.14 -2.00 -0.63; O 0.81 -0.82 -2.21; O -0.21 2.25 1.40; O -0.84 -2.20 1.36; O 2.43 1.22 -0.21; In 0.97 2.61 -0.39; O -2.66 0.13 0.93; Ga 2.48 -0.13 -1.47; Ga -1.99 1.76 1.50; Zn -0.78 0.14 -3.17; Ga 0.62 1.43 2.93; Ga -2.43 -1.44 1.84; O -0.07 -0.15 3.45", "imaginary_wavenumber_cm⁻¹": 90}, "end": {"it_is": "a fluoride ion", "its_anions": [{"atom": "F", "its_metals_(and_how_many_O_each_has)": "In at 2.17 Å (4 O), In at 2.21 Å (5 O)", "Bader_charge_e": -0.8}]}, "end_over_the_start_eV": {"r²SCAN": 1.45, "HSE06": 1.45, "DD-PBE0": 1.43, "HISS": 1.36, "HSE06, relaxed": 1.46}, "barrier_eV": {"r²SCAN": 2.42, "HSE06": 2.43, "DD-PBE0": 2.44, "HISS": 2.48, "HSE06, relaxed": 2.43}, "barrier's_range_across_methods": {"eV": 0.06, "percent_of_their_mean": 2}, "zero-point_change_eV": 0.01, "rates": {"100 °C": {"prefactor_THz": 3.9, "log10_of_the_rate_per_second": {"r²SCAN": -20.1, "HSE06": -20.2, "DD-PBE0": -20.4, "HISS": -20.9, "HSE06, relaxed": -20.3}, "range_in_decades": 0.8}, "250 °C": {"prefactor_THz": 4.5, "log10_of_the_rate_per_second": {"r²SCAN": -10.6, "HSE06": -10.7, "DD-PBE0": -10.9, "HISS": -11.2, "HSE06, relaxed": -10.8}, "range_in_decades": 0.6}, "400 °C": {"prefactor_THz": 4.7, "log10_of_the_rate_per_second": {"r²SCAN": -5.4, "HSE06": -5.5, "DD-PBE0": -5.6, "HISS": -5.9, "HSE06, relaxed": -5.5}, "range_in_decades": 0.4}}}], "barriers_of_the_other_hops_that_were_found,_in_r²SCAN_at_the_lower_cutoff_eV": [2.49, 2.79, 2.81]}], "note_on_the_runs": "A run of rough relaxations has up to four, with the time of all and the steps of the longest.", "run_times": ["rough r²SCAN relaxations of a search, in our DFT code, 5 runs (174 atoms): 575 to 1,005 s each on 4 vCPUs (AMD EPYC, Intel Xeon).", "rough r²SCAN bands, with their saddles and descents, in our DFT code, 13 runs (174 atoms): 916 to 4,766 s each on 4 vCPUs (AMD EPYC, AMD EPYC 9755, Intel Xeon).", "r²SCAN saddle search and single point, in our DFT code (174 atoms): 220 s on 8 vCPUs (AMD EPYC).", "single points in HSE06, DD-PBE0, HISS, with the search for lower states, in our DFT code, 2 runs (174 atoms): 40 to 42 s each on one H100.", "HSE06 saddle search and single point, in our DFT code (174 atoms): 28 s on one H100.", "r²SCAN relaxation and single point, in our DFT code (174 atoms): 385 s on 8 vCPUs (Intel Xeon).", "HSE06 relaxation and single point, in our DFT code (174 atoms): 22 s on one H100.", "the whole cell's rough r²SCAN force constants, by finite differences, in our DFT code, 2 runs (174 atoms): 220 to 229 s each on one H100."]}